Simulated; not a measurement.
{"series": "Thermal ALD on W(110) with O2", "what_changes": "the metal's precursor", "about": "These values are gathered from the members' own records, and the series may have further members that aren't given here. A pair of members is compared in the methods that have both. The methods disagree on it if two put it in opposite orders, each by more than any stated margin, and it's otherwise too close to tell if one is within that margin. Signs are counted likewise. A percentage is null where the mean size is within the margin. Agreement between methods doesn't show that they're right.", "quantities": [{"quantity": "the lowest temperature at which the film grows, limited or not, in K", "methods_and_checks": ["Our own mean-field simulations of thermal ALD on one face of the film, every 25 °C from 50 to 650 °C, with rate constants from plane-wave DFT: rev-vdW-DF2's structures and vibrations, and each functional's single points. Doses are 10 Pa of the precursor for 2 s and 100 Pa of each co-reactant for 10 s. optB88-vdW is close kin to rev-vdW-DF2, and RPBE has no dispersion, which can give a molecule a false barrier to landing. The model has only the film's own surface and buries free carbon only where a quantity says so, so it can miss the decomposition that ends a real window. It assumes that by-products never return, so that an uphill cycle can run, that a dose of Si or B limits itself, and that just one layer of a compound film can react in a cycle, and mixes freely. It also assumes that H and a co-reactant's own species don't crowd the precursor's, though in DFT's layers they do. Many windows rest on that, so a note gives rev-vdW-DF2's value with shared crowding where it differs. Each cycle has its own list of steps, whose choice can change a carbon-bearing precursor's growth hundreds of times, and decide whether there is any. A full layer can jam, since a step's products need their whole size in it, which can give a false lack of growth. Growth can be very sensitive to those sizes: making one residue 7% smaller cut one cycle's a hundredfold, and giving fragments that differ only in H their own sizes, in place of one, moved some onsets by over 200 K, in several functionals alike. Growth counts as the film's where it's near its composition, the precursor doesn't go on depositing with its residues, and no one foreign solid stays favoured, with over one atom a nm² of its foreign elements on the face, through all the doses (in unlimited growth, the precursor's) of the last cycle, or of most of the last ones where they swing. One usually is after some dose, so a real film may be impure. Growth doesn't count as self-limited where a longer dose of the precursor, or of a co-reactant with Al or Zn, was found to raise the deposit steeply, to several layers. All four functionals put every checked deposition from a halide, a carbonyl or RuO4 too far uphill, by about half of its enthalpy's mean size, so a lack of growth, or etching, may be false even where they agree. This model missed our pass mark against published processes (70% of each outcome right, and temperatures within 50 K, better than guessing their median and 75% in order). So did an earlier version, whose cases guided its changes. It ran at its own doses, on flat faces, and is fitted to no case, but wasn't built blind to any. Growth counted, self-limited or not, at any temperature that the paper tried, unless one foreign solid stayed favoured. The figures are rev-vdW-DF2's. Its new cases are too few for a pass. Of 6 processes that grew the metal, it grew it in 3, but all of those are just old cases with one more dose. In 6 that grew an oxide or a nitride, it grew no metal, but nothing else either. For 7 precursors, its temperatures of decomposition were a mean 219 K from the published ones (42% of the absolute temperature; +162 K with its sign), or 120 K (23%; +40 K) if their carbon can become graphite, against 85 K for guessing their median. Many of the published ones are only upper bounds, and one is disputed. On the old cases, which are no test of the changes, it grew the metal in 19 of the 24 that did (RPBE in 4, and rev-vdW-DF2 in 2 if every adsorbate crowds every other), and wrongly in 3 of the 11 that didn't. It was off by 78 K (16%; +58 K) in 18 lowest reported temperatures of growth, against 47 K for guessing, and by 267 K (50%; +255 K) in 8 of decomposition, or 126 K (24%; +37 K) with graphite, against 86 K. Temperatures outside 50 to 650 °C count as those ends, and without graphite 9 of the 15 precursors didn't decompose below 650 °C. Most of the processes that grew the metal burn the ligands of Ru, Rh or Ir, and none confirms the model's growth from a chloride, or of a silicide or an aluminide. The model also missed our pass mark on published processes for Co, Cu, Ni, Pt, W and four nitrides, with no silicide or aluminide among them. They were listed beforehand, but the model was then changed after runs on closely related cycles, and a few weren't calculated. In rev-vdW-DF2 it grew the metal in 13 of 15 that did (7 if every adsorbate crowds every other, and 4 in RPBE), though two of those were only a Cu precursor's own decomposition. The count stayed at 13 until more of nitrogen's steps were added, which made it 14, but that came after these results had been seen, so the gain is no test. It grew the metal in just 2 of 12 more that had been set aside as poorer tests. It grew a conducting nitride in 2 of 10 that did, and only from 450 °C. Of 28 that gave an oxide, another nitride or nothing, it wrongly grew the conductor in 11 (4 with that crowding), and nothing in 14. With O₂ or O₃ as the only co-reactant, all 12 processes of Co, Cu, Ni and W really gave oxides, but it gave the metal in 7. It was off by a mean 122 K (23% of the absolute temperature; +89 K with its sign) in 11 lowest reported temperatures of growth, most of all on the nitrides, against 79 K for guessing their median. In 11 temperatures of decomposition, many only bounds and none on Cu or Ni, it was off by 264 K (51%; +264 K), or 135 K (26%; +84 K) with graphite, against 66 K. Those figures count as 650 °C the 2 that didn't grow below that, and the 7 that didn't decompose (1 with graphite)."], "members": [{"member": "W((CH3)3CN)2(N(CH3)2)2", "note": "None up to 923 K in RPBE. With shared crowding, none. At 475 °C rev-vdW-DF2 favours solid WC after W((CH3)3CN)2(N(CH3)2)2, by 0.25 eV an atom; and W17O47 after O2, by 1.60 eV an atom. The model keeps such atoms on top, for another dose to remove, so a real film may be less pure, or that solid. With O2 or O3 alone, all 12 checked published processes of Co, Cu, Ni and W gave oxides, which can't grow in these cycles, so the growth of metallic W is probably false. The precursor's carbon has no sink in the model's main runs, so any that stays shuts the face, and limits the growth by assumption. A lack of deposition by the precursor alone, or a window's upper end, is therefore no sign that it's stable. In the other limit, if its carbon can also become graphite with no barrier, which may be too easy, the precursor alone first goes on depositing at 450 °C in rev-vdW-DF2. Only bare C atoms and chains become graphite, so any other fragments can jam the face, and delay that by over 100 K. Near or below the simulated amounts of O*, DFT's layers rebuild the face or react, so their saturation is unsure, and a real face may go on reacting.", "rev-vdW-DF2": 748.0, "r²SCAN+rVV10": 798.0, "optB88-vdW": 773.0}, {"member": "W(C6H6)2", "note": "With shared crowding, none. The cycles already deposit from 648 K in rev-vdW-DF2 (solid W17O47), 698 K in r²SCAN+rVV10 (solid W17O47) and 623 K in optB88-vdW (solid W17O47), and only the favouring of that solid keeps this from counting. How much of it would form wasn't calculated. At 400 °C rev-vdW-DF2 favours solid WC after W(C6H6)2, by 0.41 eV an atom; and W17O47 after O2, by 1.66 eV an atom. The model keeps such atoms on top, for another dose to remove, so a real film may be less pure, or that solid. With O2 or O3 alone, all 12 checked published processes of Co, Cu, Ni and W gave oxides, which can't grow in these cycles, so the growth of metallic W is probably false. The precursor's carbon has no sink in the model's main runs, so any that stays shuts the face, and limits the growth by assumption. A lack of deposition by the precursor alone, or a window's upper end, is therefore no sign that it's stable. In the other limit, if its carbon can also become graphite with no barrier, which may be too easy, the precursor alone first goes on depositing at 200 °C in rev-vdW-DF2. Only bare C atoms and chains become graphite, so any other fragments can jam the face, and delay that by over 100 K. Near or below the simulated amounts of O*, DFT's layers rebuild the face or react, so their saturation is unsure, and a real face may go on reacting.", "rev-vdW-DF2": 673.0, "r²SCAN+rVV10": 773.0, "optB88-vdW": 648.0, "RPBE": 923.0}, {"member": "W(CH3)6", "note": "None up to 923 K in RPBE. With shared crowding, none. The cycles already deposit from 373 K in rev-vdW-DF2 (solid W17O47), 323 K in r²SCAN+rVV10 (solid W17O47) and 323 K in optB88-vdW (solid W17O47), and only the favouring of that solid keeps this from counting. How much of it would form wasn't calculated. At 300 °C rev-vdW-DF2 favours solid C after W(CH3)6, by 0.58 eV an atom; and W17O47 after O2, by 1.75 eV an atom. The model keeps such atoms on top, for another dose to remove, so a real film may be less pure, or that solid. With O2 or O3 alone, all 12 checked published processes of Co, Cu, Ni and W gave oxides, which can't grow in these cycles, so the growth of metallic W is probably false. The precursor's carbon has no sink in the model's main runs, so any that stays shuts the face, and limits the growth by assumption. A lack of deposition by the precursor alone, or a window's upper end, is therefore no sign that it's stable. In the other limit, if its carbon can also become graphite with no barrier, which may be too easy, the precursor alone first goes on depositing at 100 °C in rev-vdW-DF2. Only bare C atoms and chains become graphite, so any other fragments can jam the face, and delay that by over 100 K. At 75 °C in rev-vdW-DF2; 100 to 125 °C in r²SCAN+rVV10 the cycles don't settle, but swing, and their mean is given. Such swings need the model's uniform layer, and may not be real. Near or below the simulated amounts of O*, DFT's layers rebuild the face or react, so their saturation is unsure, and a real face may go on reacting.", "rev-vdW-DF2": 473.0, "r²SCAN+rVV10": 548.0, "optB88-vdW": 548.0}, {"member": "W(CO)6", "note": "None up to 923 K in RPBE. With shared crowding, none. The cycles already deposit from 398 K in rev-vdW-DF2 (solid W17O47), 423 K in r²SCAN+rVV10 (solid W17O47) and 348 K in optB88-vdW (solid W17O47), and only the favouring of that solid keeps this from counting. How much of it would form wasn't calculated. With O2 or O3 alone, all 12 checked published processes of Co, Cu, Ni and W gave oxides, which can't grow in these cycles, so the growth of metallic W is probably false. The precursor's carbon has no sink in the model's main runs, so any that stays shuts the face, and limits the growth by assumption. A lack of deposition by the precursor alone, or a window's upper end, is therefore no sign that it's stable. In the other limit, if its carbon can also become graphite with no barrier, which may be too easy, the precursor alone still stops up to 650 °C in rev-vdW-DF2. Other residues, or fragments that don't reach bare C, can still shut the face, so that is no sign of stability either. Growth counts as self-limited at 625 to 650 °C in optB88-vdW, but may not be saturated, since at up to 100 K less the deposit rises steeply with a longer dose. Near or below the simulated amounts of O*, DFT's layers rebuild the face or react, so their saturation is unsure, and a real face may go on reacting.", "rev-vdW-DF2": 698.0, "r²SCAN+rVV10": 698.0, "optB88-vdW": 648.0}, {"member": "WBr5", "note": "None up to 923 K in rev-vdW-DF2, r²SCAN+rVV10, optB88-vdW and RPBE. WBr4 (which is assumed to be as volatile as WCl4) leaves as fast as its vapour pressure in the model allows at 150 °C in rev-vdW-DF2; 200 °C in optB88-vdW. That rate is an upper bound, and the pressure can be several powers of ten off, so any etching, onset or end of growth there is unsure. Near or below the simulated amounts of O*, DFT's layers rebuild the face or react, so their saturation is unsure, and a real face may go on reacting."}, {"member": "WCl5", "note": "None up to 923 K in rev-vdW-DF2, r²SCAN+rVV10, optB88-vdW and RPBE. WCl4 leaves as fast as its vapour pressure in the model allows at 125 °C in rev-vdW-DF2; 75 °C in r²SCAN+rVV10; 150 °C in optB88-vdW. That rate is an upper bound, and the pressure can be several powers of ten off, so any etching, onset or end of growth there is unsure. Near or below the simulated amounts of O*, DFT's layers rebuild the face or react, so their saturation is unsure, and a real face may go on reacting."}, {"member": "WCl6", "note": "None up to 923 K in rev-vdW-DF2, r²SCAN+rVV10, optB88-vdW and RPBE. WCl5 leaves as fast as its vapour pressure in the model allows at 50 °C in optB88-vdW. That rate is an upper bound, and the pressure can be several powers of ten off, so any etching, onset or end of growth there is unsure. Near or below the simulated amounts of O*, DFT's layers rebuild the face or react, so their saturation is unsure, and a real face may go on reacting."}, {"member": "WH2Cp2", "note": "With shared crowding, none. The cycles already deposit from 548 K in rev-vdW-DF2 (solid W17O47), 598 K in r²SCAN+rVV10 (solid W17O47), 548 K in optB88-vdW (solid W17O47) and 473 K in RPBE (solid W17O47), and only the favouring of that solid keeps this from counting. How much of it would form wasn't calculated. At 350 °C rev-vdW-DF2 favours solid C after WH2Cp2, by 1.22 eV an atom; and W17O47 after O2, by 1.70 eV an atom. The model keeps such atoms on top, for another dose to remove, so a real film may be less pure, or that solid. With O2 or O3 alone, all 12 checked published processes of Co, Cu, Ni and W gave oxides, which can't grow in these cycles, so the growth of metallic W is probably false. As the precursor lands, a ligand already lets go of much of its hold on the metal, so its binding includes that, and its first barriers aren't those of the whole molecule. Whether a search finds such a form is partly chance, and can make similar precursors' binding differ by over 2 eV. The precursor's carbon has no sink in the model's main runs, so any that stays shuts the face, and limits the growth by assumption. A lack of deposition by the precursor alone, or a window's upper end, is therefore no sign that it's stable. In the other limit, if its carbon can also become graphite with no barrier, which may be too easy, the precursor alone first goes on depositing at 150 °C in rev-vdW-DF2. Only bare C atoms and chains become graphite, so any other fragments can jam the face, and delay that by over 100 K. Near or below the simulated amounts of O*, DFT's layers rebuild the face or react, so their saturation is unsure, and a real face may go on reacting.", "rev-vdW-DF2": 573.0, "r²SCAN+rVV10": 673.0, "optB88-vdW": 598.0, "RPBE": 598.0}, {"member": "WO2Cl2", "note": "None up to 923 K in rev-vdW-DF2, r²SCAN+rVV10, optB88-vdW and RPBE. In rev-vdW-DF2 WO2Cl2's dose is over 10,000 times its vapour pressure at 50 °C, so it would probably just condense there. The model doesn't let it, so any growth there may be false. Near or below the simulated amounts of O*, DFT's layers rebuild the face or react, so their saturation is unsure, and a real face may go on reacting."}, {"member": "WOCl4", "note": "None up to 923 K in rev-vdW-DF2, r²SCAN+rVV10, optB88-vdW and RPBE. WCl4 leaves as fast as its vapour pressure in the model allows at 75 °C in r²SCAN+rVV10. That rate is an upper bound, and the pressure can be several powers of ten off, so any etching, onset or end of growth there is unsure. Near or below the simulated amounts of O*, DFT's layers rebuild the face or react, so their saturation is unsure, and a real face may go on reacting."}], "agreement": {"margin": 25.0, "all methods but RPBE": {"on_each_member's_sign": {"agree": 5, "disagree": 0}, "on_each_pair's_order": {"agree": 7, "disagree": 0, "too_close_to_tell": 3}}, "all methods": {"on_each_member's_sign": {"agree": 5, "disagree": 0}, "on_each_pair's_order": {"agree": 7, "disagree": 0, "too_close_to_tell": 3}}, "r²SCAN+rVV10 against rev-vdW-DF2": {"on_each_member's_sign": {"agree": 5, "disagree": 0}, "on_each_pair's_order": {"agree": 7, "disagree": 0, "too_close_to_tell": 3}, "mean_difference": 65.0, "mean_absolute_difference_as_percent_of_the_mean_size": 10.3, "mean_absolute_difference_in_changes_between_members_as_percent_of_their_mean_size": 37.0}, "optB88-vdW against rev-vdW-DF2": {"on_each_member's_sign": {"agree": 5, "disagree": 0}, "on_each_pair's_order": {"agree": 9, "disagree": 0, "too_close_to_tell": 1}, "mean_difference": 10.0, "mean_absolute_difference_as_percent_of_the_mean_size": 6.3, "mean_absolute_difference_in_changes_between_members_as_percent_of_their_mean_size": 44.4}, "RPBE against rev-vdW-DF2": {"on_each_member's_sign": {"agree": 2, "disagree": 0}, "on_each_pair's_order": {"agree": 1, "disagree": 0}, "mean_difference": 138.0, "mean_absolute_difference_as_percent_of_the_mean_size": 22.1, "mean_absolute_difference_in_changes_between_members_as_percent_of_their_mean_size": 225.0}}}, {"quantity": "the lowest temperature at which one dose of the precursor by itself leaves a C atom a nm² in broken ligands, in K", "methods_and_checks": ["Our own mean-field simulations of thermal ALD on one face of the film, every 25 °C from 50 to 650 °C, with rate constants from plane-wave DFT: rev-vdW-DF2's structures and vibrations, and each functional's single points. Doses are 10 Pa of the precursor for 2 s and 100 Pa of each co-reactant for 10 s. optB88-vdW is close kin to rev-vdW-DF2, and RPBE has no dispersion, which can give a molecule a false barrier to landing. The model has only the film's own surface and buries free carbon only where a quantity says so, so it can miss the decomposition that ends a real window. It assumes that by-products never return, so that an uphill cycle can run, that a dose of Si or B limits itself, and that just one layer of a compound film can react in a cycle, and mixes freely. It also assumes that H and a co-reactant's own species don't crowd the precursor's, though in DFT's layers they do. Many windows rest on that, so a note gives rev-vdW-DF2's value with shared crowding where it differs. Each cycle has its own list of steps, whose choice can change a carbon-bearing precursor's growth hundreds of times, and decide whether there is any. A full layer can jam, since a step's products need their whole size in it, which can give a false lack of growth. Growth can be very sensitive to those sizes: making one residue 7% smaller cut one cycle's a hundredfold, and giving fragments that differ only in H their own sizes, in place of one, moved some onsets by over 200 K, in several functionals alike. Growth counts as the film's where it's near its composition, the precursor doesn't go on depositing with its residues, and no one foreign solid stays favoured, with over one atom a nm² of its foreign elements on the face, through all the doses (in unlimited growth, the precursor's) of the last cycle, or of most of the last ones where they swing. One usually is after some dose, so a real film may be impure. Growth doesn't count as self-limited where a longer dose of the precursor, or of a co-reactant with Al or Zn, was found to raise the deposit steeply, to several layers. All four functionals put every checked deposition from a halide, a carbonyl or RuO4 too far uphill, by about half of its enthalpy's mean size, so a lack of growth, or etching, may be false even where they agree. This model missed our pass mark against published processes (70% of each outcome right, and temperatures within 50 K, better than guessing their median and 75% in order). So did an earlier version, whose cases guided its changes. It ran at its own doses, on flat faces, and is fitted to no case, but wasn't built blind to any. Growth counted, self-limited or not, at any temperature that the paper tried, unless one foreign solid stayed favoured. The figures are rev-vdW-DF2's. Its new cases are too few for a pass. Of 6 processes that grew the metal, it grew it in 3, but all of those are just old cases with one more dose. In 6 that grew an oxide or a nitride, it grew no metal, but nothing else either. For 7 precursors, its temperatures of decomposition were a mean 219 K from the published ones (42% of the absolute temperature; +162 K with its sign), or 120 K (23%; +40 K) if their carbon can become graphite, against 85 K for guessing their median. Many of the published ones are only upper bounds, and one is disputed. On the old cases, which are no test of the changes, it grew the metal in 19 of the 24 that did (RPBE in 4, and rev-vdW-DF2 in 2 if every adsorbate crowds every other), and wrongly in 3 of the 11 that didn't. It was off by 78 K (16%; +58 K) in 18 lowest reported temperatures of growth, against 47 K for guessing, and by 267 K (50%; +255 K) in 8 of decomposition, or 126 K (24%; +37 K) with graphite, against 86 K. Temperatures outside 50 to 650 °C count as those ends, and without graphite 9 of the 15 precursors didn't decompose below 650 °C. Most of the processes that grew the metal burn the ligands of Ru, Rh or Ir, and none confirms the model's growth from a chloride, or of a silicide or an aluminide. The model also missed our pass mark on published processes for Co, Cu, Ni, Pt, W and four nitrides, with no silicide or aluminide among them. They were listed beforehand, but the model was then changed after runs on closely related cycles, and a few weren't calculated. In rev-vdW-DF2 it grew the metal in 13 of 15 that did (7 if every adsorbate crowds every other, and 4 in RPBE), though two of those were only a Cu precursor's own decomposition. The count stayed at 13 until more of nitrogen's steps were added, which made it 14, but that came after these results had been seen, so the gain is no test. It grew the metal in just 2 of 12 more that had been set aside as poorer tests. It grew a conducting nitride in 2 of 10 that did, and only from 450 °C. Of 28 that gave an oxide, another nitride or nothing, it wrongly grew the conductor in 11 (4 with that crowding), and nothing in 14. With O₂ or O₃ as the only co-reactant, all 12 processes of Co, Cu, Ni and W really gave oxides, but it gave the metal in 7. It was off by a mean 122 K (23% of the absolute temperature; +89 K with its sign) in 11 lowest reported temperatures of growth, most of all on the nitrides, against 79 K for guessing their median. In 11 temperatures of decomposition, many only bounds and none on Cu or Ni, it was off by 264 K (51%; +264 K), or 135 K (26%; +84 K) with graphite, against 66 K. Those figures count as 650 °C the 2 that didn't grow below that, and the 7 that didn't decompose (1 with graphite)."], "members": [{"member": "W((CH3)3CN)2(N(CH3)2)2", "note": "Perhaps lower in rev-vdW-DF2, r²SCAN+rVV10, optB88-vdW and RPBE. The precursor's carbon has no sink in the model's main runs, so any that stays shuts the face, and limits the growth by assumption. A lack of deposition by the precursor alone, or a window's upper end, is therefore no sign that it's stable. In the other limit, if its carbon can also become graphite with no barrier, which may be too easy, the precursor alone first goes on depositing at 450 °C in rev-vdW-DF2. Only bare C atoms and chains become graphite, so any other fragments can jam the face, and delay that by over 100 K.", "rev-vdW-DF2": 323.0, "r²SCAN+rVV10": 323.0, "optB88-vdW": 323.0, "RPBE": 323.0}, {"member": "W(C6H6)2", "note": "None up to 923 K in RPBE. Perhaps lower in rev-vdW-DF2, r²SCAN+rVV10 and optB88-vdW. The precursor's carbon has no sink in the model's main runs, so any that stays shuts the face, and limits the growth by assumption. A lack of deposition by the precursor alone, or a window's upper end, is therefore no sign that it's stable. In the other limit, if its carbon can also become graphite with no barrier, which may be too easy, the precursor alone first goes on depositing at 200 °C in rev-vdW-DF2. Only bare C atoms and chains become graphite, so any other fragments can jam the face, and delay that by over 100 K.", "rev-vdW-DF2": 323.0, "r²SCAN+rVV10": 323.0, "optB88-vdW": 323.0}, {"member": "W(CH3)6", "note": "None up to 923 K in RPBE. Perhaps lower in rev-vdW-DF2, r²SCAN+rVV10 and optB88-vdW. The precursor's carbon has no sink in the model's main runs, so any that stays shuts the face, and limits the growth by assumption. A lack of deposition by the precursor alone, or a window's upper end, is therefore no sign that it's stable. In the other limit, if its carbon can also become graphite with no barrier, which may be too easy, the precursor alone first goes on depositing at 100 °C in rev-vdW-DF2. Only bare C atoms and chains become graphite, so any other fragments can jam the face, and delay that by over 100 K.", "rev-vdW-DF2": 323.0, "r²SCAN+rVV10": 323.0, "optB88-vdW": 323.0}, {"member": "W(CO)6", "note": "None up to 923 K in RPBE. Perhaps lower in r²SCAN+rVV10 and optB88-vdW. The precursor's carbon has no sink in the model's main runs, so any that stays shuts the face, and limits the growth by assumption. A lack of deposition by the precursor alone, or a window's upper end, is therefore no sign that it's stable. In the other limit, if its carbon can also become graphite with no barrier, which may be too easy, the precursor alone still stops up to 650 °C in rev-vdW-DF2. Other residues, or fragments that don't reach bare C, can still shut the face, so that is no sign of stability either. Near or below the simulated amounts of O*, DFT's layers rebuild the face or react, so their saturation is unsure, and a real face may go on reacting.", "rev-vdW-DF2": 548.0, "r²SCAN+rVV10": 323.0, "optB88-vdW": 323.0}, {"member": "WH2Cp2", "note": "Perhaps lower in rev-vdW-DF2, r²SCAN+rVV10, optB88-vdW and RPBE. As the precursor lands, a ligand already lets go of much of its hold on the metal, so its binding includes that, and its first barriers aren't those of the whole molecule. Whether a search finds such a form is partly chance, and can make similar precursors' binding differ by over 2 eV. The precursor's carbon has no sink in the model's main runs, so any that stays shuts the face, and limits the growth by assumption. A lack of deposition by the precursor alone, or a window's upper end, is therefore no sign that it's stable. In the other limit, if its carbon can also become graphite with no barrier, which may be too easy, the precursor alone first goes on depositing at 150 °C in rev-vdW-DF2. Only bare C atoms and chains become graphite, so any other fragments can jam the face, and delay that by over 100 K.", "rev-vdW-DF2": 323.0, "r²SCAN+rVV10": 323.0, "optB88-vdW": 323.0, "RPBE": 323.0}], "agreement": {"margin": 25.0, "all methods but RPBE": {"on_each_member's_sign": {"agree": 5, "disagree": 0}, "on_each_pair's_order": {"agree": 0, "disagree": 0, "too_close_to_tell": 10}}, "all methods": {"on_each_member's_sign": {"agree": 5, "disagree": 0}, "on_each_pair's_order": {"agree": 0, "disagree": 0, "too_close_to_tell": 10}}, "r²SCAN+rVV10 against rev-vdW-DF2": {"on_each_member's_sign": {"agree": 5, "disagree": 0}, "on_each_pair's_order": {"agree": 0, "disagree": 0, "too_close_to_tell": 10}, "mean_difference": -45.0, "mean_absolute_difference_as_percent_of_the_mean_size": 12.2, "mean_absolute_difference_in_changes_between_members_as_percent_of_their_mean_size": 100.0}, "optB88-vdW against rev-vdW-DF2": {"on_each_member's_sign": {"agree": 5, "disagree": 0}, "on_each_pair's_order": {"agree": 0, "disagree": 0, "too_close_to_tell": 10}, "mean_difference": -45.0, "mean_absolute_difference_as_percent_of_the_mean_size": 12.2, "mean_absolute_difference_in_changes_between_members_as_percent_of_their_mean_size": 100.0}, "RPBE against rev-vdW-DF2": {"on_each_member's_sign": {"agree": 2, "disagree": 0}, "on_each_pair's_order": {"agree": 0, "disagree": 0, "too_close_to_tell": 1}, "mean_difference": 0.0, "mean_absolute_difference_as_percent_of_the_mean_size": 0.0, "mean_absolute_difference_in_changes_between_members_as_percent_of_their_mean_size": null}}}, {"quantity": "the lowest temperature at which the precursor by itself goes on depositing if its carbon can also become graphite with no barrier, in K", "methods_and_checks": ["Our own mean-field simulations of thermal ALD on one face of the film, every 25 °C from 50 to 650 °C, with rate constants from plane-wave DFT: rev-vdW-DF2's structures and vibrations, and each functional's single points. Doses are 10 Pa of the precursor for 2 s and 100 Pa of each co-reactant for 10 s. optB88-vdW is close kin to rev-vdW-DF2, and RPBE has no dispersion, which can give a molecule a false barrier to landing. The model has only the film's own surface and buries free carbon only where a quantity says so, so it can miss the decomposition that ends a real window. It assumes that by-products never return, so that an uphill cycle can run, that a dose of Si or B limits itself, and that just one layer of a compound film can react in a cycle, and mixes freely. It also assumes that H and a co-reactant's own species don't crowd the precursor's, though in DFT's layers they do. Many windows rest on that, so a note gives rev-vdW-DF2's value with shared crowding where it differs. Each cycle has its own list of steps, whose choice can change a carbon-bearing precursor's growth hundreds of times, and decide whether there is any. A full layer can jam, since a step's products need their whole size in it, which can give a false lack of growth. Growth can be very sensitive to those sizes: making one residue 7% smaller cut one cycle's a hundredfold, and giving fragments that differ only in H their own sizes, in place of one, moved some onsets by over 200 K, in several functionals alike. Growth counts as the film's where it's near its composition, the precursor doesn't go on depositing with its residues, and no one foreign solid stays favoured, with over one atom a nm² of its foreign elements on the face, through all the doses (in unlimited growth, the precursor's) of the last cycle, or of most of the last ones where they swing. One usually is after some dose, so a real film may be impure. Growth doesn't count as self-limited where a longer dose of the precursor, or of a co-reactant with Al or Zn, was found to raise the deposit steeply, to several layers. All four functionals put every checked deposition from a halide, a carbonyl or RuO4 too far uphill, by about half of its enthalpy's mean size, so a lack of growth, or etching, may be false even where they agree. This model missed our pass mark against published processes (70% of each outcome right, and temperatures within 50 K, better than guessing their median and 75% in order). So did an earlier version, whose cases guided its changes. It ran at its own doses, on flat faces, and is fitted to no case, but wasn't built blind to any. Growth counted, self-limited or not, at any temperature that the paper tried, unless one foreign solid stayed favoured. The figures are rev-vdW-DF2's. Its new cases are too few for a pass. Of 6 processes that grew the metal, it grew it in 3, but all of those are just old cases with one more dose. In 6 that grew an oxide or a nitride, it grew no metal, but nothing else either. For 7 precursors, its temperatures of decomposition were a mean 219 K from the published ones (42% of the absolute temperature; +162 K with its sign), or 120 K (23%; +40 K) if their carbon can become graphite, against 85 K for guessing their median. Many of the published ones are only upper bounds, and one is disputed. On the old cases, which are no test of the changes, it grew the metal in 19 of the 24 that did (RPBE in 4, and rev-vdW-DF2 in 2 if every adsorbate crowds every other), and wrongly in 3 of the 11 that didn't. It was off by 78 K (16%; +58 K) in 18 lowest reported temperatures of growth, against 47 K for guessing, and by 267 K (50%; +255 K) in 8 of decomposition, or 126 K (24%; +37 K) with graphite, against 86 K. Temperatures outside 50 to 650 °C count as those ends, and without graphite 9 of the 15 precursors didn't decompose below 650 °C. Most of the processes that grew the metal burn the ligands of Ru, Rh or Ir, and none confirms the model's growth from a chloride, or of a silicide or an aluminide. The model also missed our pass mark on published processes for Co, Cu, Ni, Pt, W and four nitrides, with no silicide or aluminide among them. They were listed beforehand, but the model was then changed after runs on closely related cycles, and a few weren't calculated. In rev-vdW-DF2 it grew the metal in 13 of 15 that did (7 if every adsorbate crowds every other, and 4 in RPBE), though two of those were only a Cu precursor's own decomposition. The count stayed at 13 until more of nitrogen's steps were added, which made it 14, but that came after these results had been seen, so the gain is no test. It grew the metal in just 2 of 12 more that had been set aside as poorer tests. It grew a conducting nitride in 2 of 10 that did, and only from 450 °C. Of 28 that gave an oxide, another nitride or nothing, it wrongly grew the conductor in 11 (4 with that crowding), and nothing in 14. With O₂ or O₃ as the only co-reactant, all 12 processes of Co, Cu, Ni and W really gave oxides, but it gave the metal in 7. It was off by a mean 122 K (23% of the absolute temperature; +89 K with its sign) in 11 lowest reported temperatures of growth, most of all on the nitrides, against 79 K for guessing their median. In 11 temperatures of decomposition, many only bounds and none on Cu or Ni, it was off by 264 K (51%; +264 K), or 135 K (26%; +84 K) with graphite, against 66 K. Those figures count as 650 °C the 2 that didn't grow below that, and the 7 that didn't decompose (1 with graphite)."], "members": [{"member": "W((CH3)3CN)2(N(CH3)2)2", "note": "No temperature can be given in RPBE. The precursor's carbon has no sink in the model's main runs, so any that stays shuts the face, and limits the growth by assumption. A lack of deposition by the precursor alone, or a window's upper end, is therefore no sign that it's stable. In the other limit, if its carbon can also become graphite with no barrier, which may be too easy, the precursor alone first goes on depositing at 450 °C in rev-vdW-DF2. Only bare C atoms and chains become graphite, so any other fragments can jam the face, and delay that by over 100 K.", "rev-vdW-DF2": 723.0, "r²SCAN+rVV10": 798.0, "optB88-vdW": 723.0}, {"member": "W(C6H6)2", "note": "No temperature can be given in RPBE. The precursor's carbon has no sink in the model's main runs, so any that stays shuts the face, and limits the growth by assumption. A lack of deposition by the precursor alone, or a window's upper end, is therefore no sign that it's stable. In the other limit, if its carbon can also become graphite with no barrier, which may be too easy, the precursor alone first goes on depositing at 200 °C in rev-vdW-DF2. Only bare C atoms and chains become graphite, so any other fragments can jam the face, and delay that by over 100 K.", "rev-vdW-DF2": 473.0, "r²SCAN+rVV10": 498.0, "optB88-vdW": 423.0}, {"member": "W(CH3)6", "note": "No temperature can be given in RPBE. With shared crowding, 423 K. The precursor's carbon has no sink in the model's main runs, so any that stays shuts the face, and limits the growth by assumption. A lack of deposition by the precursor alone, or a window's upper end, is therefore no sign that it's stable. In the other limit, if its carbon can also become graphite with no barrier, which may be too easy, the precursor alone first goes on depositing at 100 °C in rev-vdW-DF2. Only bare C atoms and chains become graphite, so any other fragments can jam the face, and delay that by over 100 K.", "rev-vdW-DF2": 373.0, "r²SCAN+rVV10": 398.0, "optB88-vdW": 373.0}, {"member": "W(CO)6", "note": "No temperature can be given in rev-vdW-DF2, r²SCAN+rVV10, optB88-vdW and RPBE. The precursor's carbon has no sink in the model's main runs, so any that stays shuts the face, and limits the growth by assumption. A lack of deposition by the precursor alone, or a window's upper end, is therefore no sign that it's stable. In the other limit, if its carbon can also become graphite with no barrier, which may be too easy, the precursor alone still stops up to 650 °C in rev-vdW-DF2. Other residues, or fragments that don't reach bare C, can still shut the face, so that is no sign of stability either. Near or below the simulated amounts of O*, DFT's layers rebuild the face or react, so their saturation is unsure, and a real face may go on reacting."}, {"member": "WH2Cp2", "note": "With shared crowding, 448 K. As the precursor lands, a ligand already lets go of much of its hold on the metal, so its binding includes that, and its first barriers aren't those of the whole molecule. Whether a search finds such a form is partly chance, and can make similar precursors' binding differ by over 2 eV. The precursor's carbon has no sink in the model's main runs, so any that stays shuts the face, and limits the growth by assumption. A lack of deposition by the precursor alone, or a window's upper end, is therefore no sign that it's stable. In the other limit, if its carbon can also become graphite with no barrier, which may be too easy, the precursor alone first goes on depositing at 150 °C in rev-vdW-DF2. Only bare C atoms and chains become graphite, so any other fragments can jam the face, and delay that by over 100 K.", "rev-vdW-DF2": 423.0, "r²SCAN+rVV10": 448.0, "optB88-vdW": 423.0, "RPBE": 373.0}], "agreement": {"margin": 25.0, "all methods but RPBE": {"on_each_member's_sign": {"agree": 4, "disagree": 0}, "on_each_pair's_order": {"agree": 5, "disagree": 0, "too_close_to_tell": 1}}, "all methods": {"on_each_member's_sign": {"agree": 4, "disagree": 0}, "on_each_pair's_order": {"agree": 5, "disagree": 0, "too_close_to_tell": 1}}, "r²SCAN+rVV10 against rev-vdW-DF2": {"on_each_member's_sign": {"agree": 4, "disagree": 0}, "on_each_pair's_order": {"agree": 6, "disagree": 0}, "mean_difference": 37.5, "mean_absolute_difference_as_percent_of_the_mean_size": 7.5, "mean_absolute_difference_in_changes_between_members_as_percent_of_their_mean_size": 13.6}, "optB88-vdW against rev-vdW-DF2": {"on_each_member's_sign": {"agree": 4, "disagree": 0}, "on_each_pair's_order": {"agree": 5, "disagree": 0, "too_close_to_tell": 1}, "mean_difference": -12.5, "mean_absolute_difference_as_percent_of_the_mean_size": 2.5, "mean_absolute_difference_in_changes_between_members_as_percent_of_their_mean_size": 13.6}}}, {"quantity": "the width of the film's window of self-limited growth up to 400 °C, in K (25 for each temperature in it)", "methods_and_checks": ["Our own mean-field simulations of thermal ALD on one face of the film, every 25 °C from 50 to 650 °C, with rate constants from plane-wave DFT: rev-vdW-DF2's structures and vibrations, and each functional's single points. Doses are 10 Pa of the precursor for 2 s and 100 Pa of each co-reactant for 10 s. optB88-vdW is close kin to rev-vdW-DF2, and RPBE has no dispersion, which can give a molecule a false barrier to landing. The model has only the film's own surface and buries free carbon only where a quantity says so, so it can miss the decomposition that ends a real window. It assumes that by-products never return, so that an uphill cycle can run, that a dose of Si or B limits itself, and that just one layer of a compound film can react in a cycle, and mixes freely. It also assumes that H and a co-reactant's own species don't crowd the precursor's, though in DFT's layers they do. Many windows rest on that, so a note gives rev-vdW-DF2's value with shared crowding where it differs. Each cycle has its own list of steps, whose choice can change a carbon-bearing precursor's growth hundreds of times, and decide whether there is any. A full layer can jam, since a step's products need their whole size in it, which can give a false lack of growth. Growth can be very sensitive to those sizes: making one residue 7% smaller cut one cycle's a hundredfold, and giving fragments that differ only in H their own sizes, in place of one, moved some onsets by over 200 K, in several functionals alike. Growth counts as the film's where it's near its composition, the precursor doesn't go on depositing with its residues, and no one foreign solid stays favoured, with over one atom a nm² of its foreign elements on the face, through all the doses (in unlimited growth, the precursor's) of the last cycle, or of most of the last ones where they swing. One usually is after some dose, so a real film may be impure. Growth doesn't count as self-limited where a longer dose of the precursor, or of a co-reactant with Al or Zn, was found to raise the deposit steeply, to several layers. All four functionals put every checked deposition from a halide, a carbonyl or RuO4 too far uphill, by about half of its enthalpy's mean size, so a lack of growth, or etching, may be false even where they agree. This model missed our pass mark against published processes (70% of each outcome right, and temperatures within 50 K, better than guessing their median and 75% in order). So did an earlier version, whose cases guided its changes. It ran at its own doses, on flat faces, and is fitted to no case, but wasn't built blind to any. Growth counted, self-limited or not, at any temperature that the paper tried, unless one foreign solid stayed favoured. The figures are rev-vdW-DF2's. Its new cases are too few for a pass. Of 6 processes that grew the metal, it grew it in 3, but all of those are just old cases with one more dose. In 6 that grew an oxide or a nitride, it grew no metal, but nothing else either. For 7 precursors, its temperatures of decomposition were a mean 219 K from the published ones (42% of the absolute temperature; +162 K with its sign), or 120 K (23%; +40 K) if their carbon can become graphite, against 85 K for guessing their median. Many of the published ones are only upper bounds, and one is disputed. On the old cases, which are no test of the changes, it grew the metal in 19 of the 24 that did (RPBE in 4, and rev-vdW-DF2 in 2 if every adsorbate crowds every other), and wrongly in 3 of the 11 that didn't. It was off by 78 K (16%; +58 K) in 18 lowest reported temperatures of growth, against 47 K for guessing, and by 267 K (50%; +255 K) in 8 of decomposition, or 126 K (24%; +37 K) with graphite, against 86 K. Temperatures outside 50 to 650 °C count as those ends, and without graphite 9 of the 15 precursors didn't decompose below 650 °C. Most of the processes that grew the metal burn the ligands of Ru, Rh or Ir, and none confirms the model's growth from a chloride, or of a silicide or an aluminide. The model also missed our pass mark on published processes for Co, Cu, Ni, Pt, W and four nitrides, with no silicide or aluminide among them. They were listed beforehand, but the model was then changed after runs on closely related cycles, and a few weren't calculated. In rev-vdW-DF2 it grew the metal in 13 of 15 that did (7 if every adsorbate crowds every other, and 4 in RPBE), though two of those were only a Cu precursor's own decomposition. The count stayed at 13 until more of nitrogen's steps were added, which made it 14, but that came after these results had been seen, so the gain is no test. It grew the metal in just 2 of 12 more that had been set aside as poorer tests. It grew a conducting nitride in 2 of 10 that did, and only from 450 °C. Of 28 that gave an oxide, another nitride or nothing, it wrongly grew the conductor in 11 (4 with that crowding), and nothing in 14. With O₂ or O₃ as the only co-reactant, all 12 processes of Co, Cu, Ni and W really gave oxides, but it gave the metal in 7. It was off by a mean 122 K (23% of the absolute temperature; +89 K with its sign) in 11 lowest reported temperatures of growth, most of all on the nitrides, against 79 K for guessing their median. In 11 temperatures of decomposition, many only bounds and none on Cu or Ni, it was off by 264 K (51%; +264 K), or 135 K (26%; +84 K) with graphite, against 66 K. Those figures count as 650 °C the 2 that didn't grow below that, and the 7 that didn't decompose (1 with graphite)."], "members": [{"member": "W((CH3)3CN)2(N(CH3)2)2", "note": "With O2 or O3 alone, all 12 checked published processes of Co, Cu, Ni and W gave oxides, which can't grow in these cycles, so the growth of metallic W is probably false. The precursor's carbon has no sink in the model's main runs, so any that stays shuts the face, and limits the growth by assumption. A lack of deposition by the precursor alone, or a window's upper end, is therefore no sign that it's stable. In the other limit, if its carbon can also become graphite with no barrier, which may be too easy, the precursor alone first goes on depositing at 450 °C in rev-vdW-DF2. Only bare C atoms and chains become graphite, so any other fragments can jam the face, and delay that by over 100 K. Near or below the simulated amounts of O*, DFT's layers rebuild the face or react, so their saturation is unsure, and a real face may go on reacting.", "rev-vdW-DF2": 0.0, "r²SCAN+rVV10": 0.0, "optB88-vdW": 0.0, "RPBE": 0.0}, {"member": "W(C6H6)2", "note": "With shared crowding, 0 K. The precursor's own deposition leaves 0 K of rev-vdW-DF2's window if its carbon can also become graphite with no barrier. At 400 °C rev-vdW-DF2 favours solid WC after W(C6H6)2, by 0.41 eV an atom; and W17O47 after O2, by 1.66 eV an atom. The model keeps such atoms on top, for another dose to remove, so a real film may be less pure, or that solid. With O2 or O3 alone, all 12 checked published processes of Co, Cu, Ni and W gave oxides, which can't grow in these cycles, so the growth of metallic W is probably false. The precursor's carbon has no sink in the model's main runs, so any that stays shuts the face, and limits the growth by assumption. A lack of deposition by the precursor alone, or a window's upper end, is therefore no sign that it's stable. In the other limit, if its carbon can also become graphite with no barrier, which may be too easy, the precursor alone first goes on depositing at 200 °C in rev-vdW-DF2. Only bare C atoms and chains become graphite, so any other fragments can jam the face, and delay that by over 100 K. Near or below the simulated amounts of O*, DFT's layers rebuild the face or react, so their saturation is unsure, and a real face may go on reacting.", "rev-vdW-DF2": 25.0, "r²SCAN+rVV10": 0.0, "optB88-vdW": 50.0, "RPBE": 0.0}, {"member": "W(CH3)6", "note": "With shared crowding, 0 K. The precursor's own deposition leaves 0 K of rev-vdW-DF2's window if its carbon can also become graphite with no barrier. At 300 °C rev-vdW-DF2 favours solid C after W(CH3)6, by 0.58 eV an atom; and W17O47 after O2, by 1.75 eV an atom. The model keeps such atoms on top, for another dose to remove, so a real film may be less pure, or that solid. With O2 or O3 alone, all 12 checked published processes of Co, Cu, Ni and W gave oxides, which can't grow in these cycles, so the growth of metallic W is probably false. The precursor's carbon has no sink in the model's main runs, so any that stays shuts the face, and limits the growth by assumption. A lack of deposition by the precursor alone, or a window's upper end, is therefore no sign that it's stable. In the other limit, if its carbon can also become graphite with no barrier, which may be too easy, the precursor alone first goes on depositing at 100 °C in rev-vdW-DF2. Only bare C atoms and chains become graphite, so any other fragments can jam the face, and delay that by over 100 K. At 75 °C in rev-vdW-DF2; 100 to 125 °C in r²SCAN+rVV10 the cycles don't settle, but swing, and their mean is given. Such swings need the model's uniform layer, and may not be real. Near or below the simulated amounts of O*, DFT's layers rebuild the face or react, so their saturation is unsure, and a real face may go on reacting.", "rev-vdW-DF2": 225.0, "r²SCAN+rVV10": 150.0, "optB88-vdW": 150.0, "RPBE": 0.0}, {"member": "W(CO)6", "note": "With O2 or O3 alone, all 12 checked published processes of Co, Cu, Ni and W gave oxides, which can't grow in these cycles, so the growth of metallic W is probably false. The precursor's carbon has no sink in the model's main runs, so any that stays shuts the face, and limits the growth by assumption. A lack of deposition by the precursor alone, or a window's upper end, is therefore no sign that it's stable. In the other limit, if its carbon can also become graphite with no barrier, which may be too easy, the precursor alone still stops up to 650 °C in rev-vdW-DF2. Other residues, or fragments that don't reach bare C, can still shut the face, so that is no sign of stability either. Growth counts as self-limited at 625 to 650 °C in optB88-vdW, but may not be saturated, since at up to 100 K less the deposit rises steeply with a longer dose. Near or below the simulated amounts of O*, DFT's layers rebuild the face or react, so their saturation is unsure, and a real face may go on reacting.", "rev-vdW-DF2": 0.0, "r²SCAN+rVV10": 0.0, "optB88-vdW": 50.0, "RPBE": 0.0}, {"member": "WBr5", "note": "WBr4 (which is assumed to be as volatile as WCl4) leaves as fast as its vapour pressure in the model allows at 150 °C in rev-vdW-DF2; 200 °C in optB88-vdW. That rate is an upper bound, and the pressure can be several powers of ten off, so any etching, onset or end of growth there is unsure. Near or below the simulated amounts of O*, DFT's layers rebuild the face or react, so their saturation is unsure, and a real face may go on reacting.", "rev-vdW-DF2": 0.0, "r²SCAN+rVV10": 0.0, "optB88-vdW": 0.0, "RPBE": 0.0}, {"member": "WCl5", "note": "WCl4 leaves as fast as its vapour pressure in the model allows at 125 °C in rev-vdW-DF2; 75 °C in r²SCAN+rVV10; 150 °C in optB88-vdW. That rate is an upper bound, and the pressure can be several powers of ten off, so any etching, onset or end of growth there is unsure. Near or below the simulated amounts of O*, DFT's layers rebuild the face or react, so their saturation is unsure, and a real face may go on reacting.", "rev-vdW-DF2": 0.0, "r²SCAN+rVV10": 0.0, "optB88-vdW": 0.0, "RPBE": 0.0}, {"member": "WCl6", "note": "WCl5 leaves as fast as its vapour pressure in the model allows at 50 °C in optB88-vdW. That rate is an upper bound, and the pressure can be several powers of ten off, so any etching, onset or end of growth there is unsure. Near or below the simulated amounts of O*, DFT's layers rebuild the face or react, so their saturation is unsure, and a real face may go on reacting.", "rev-vdW-DF2": 0.0, "r²SCAN+rVV10": 0.0, "optB88-vdW": 0.0, "RPBE": 0.0}, {"member": "WH2Cp2", "note": "With shared crowding, 0 K. The precursor's own deposition leaves 0 K of rev-vdW-DF2's window if its carbon can also become graphite with no barrier. At 350 °C rev-vdW-DF2 favours solid C after WH2Cp2, by 1.22 eV an atom; and W17O47 after O2, by 1.70 eV an atom. The model keeps such atoms on top, for another dose to remove, so a real film may be less pure, or that solid. With O2 or O3 alone, all 12 checked published processes of Co, Cu, Ni and W gave oxides, which can't grow in these cycles, so the growth of metallic W is probably false. As the precursor lands, a ligand already lets go of much of its hold on the metal, so its binding includes that, and its first barriers aren't those of the whole molecule. Whether a search finds such a form is partly chance, and can make similar precursors' binding differ by over 2 eV. The precursor's carbon has no sink in the model's main runs, so any that stays shuts the face, and limits the growth by assumption. A lack of deposition by the precursor alone, or a window's upper end, is therefore no sign that it's stable. In the other limit, if its carbon can also become graphite with no barrier, which may be too easy, the precursor alone first goes on depositing at 150 °C in rev-vdW-DF2. Only bare C atoms and chains become graphite, so any other fragments can jam the face, and delay that by over 100 K. Near or below the simulated amounts of O*, DFT's layers rebuild the face or react, so their saturation is unsure, and a real face may go on reacting.", "rev-vdW-DF2": 125.0, "r²SCAN+rVV10": 25.0, "optB88-vdW": 100.0, "RPBE": 100.0}, {"member": "WO2Cl2", "note": "In rev-vdW-DF2 WO2Cl2's dose is over 10,000 times its vapour pressure at 50 °C, so it would probably just condense there. The model doesn't let it, so any growth there may be false. Near or below the simulated amounts of O*, DFT's layers rebuild the face or react, so their saturation is unsure, and a real face may go on reacting.", "rev-vdW-DF2": 0.0, "r²SCAN+rVV10": 0.0, "optB88-vdW": 0.0, "RPBE": 0.0}, {"member": "WOCl4", "note": "WCl4 leaves as fast as its vapour pressure in the model allows at 75 °C in r²SCAN+rVV10. That rate is an upper bound, and the pressure can be several powers of ten off, so any etching, onset or end of growth there is unsure. Near or below the simulated amounts of O*, DFT's layers rebuild the face or react, so their saturation is unsure, and a real face may go on reacting.", "rev-vdW-DF2": 0.0, "r²SCAN+rVV10": 0.0, "optB88-vdW": 0.0, "RPBE": 0.0}], "agreement": {"margin": 25.0, "all methods but RPBE": {"on_each_member's_sign": {"agree": 1, "disagree": 0, "too_close_to_tell": 9}, "on_each_pair's_order": {"agree": 9, "disagree": 0, "too_close_to_tell": 36}}, "all methods": {"on_each_member's_sign": {"agree": 0, "disagree": 0, "too_close_to_tell": 10}, "on_each_pair's_order": {"agree": 0, "disagree": 1, "too_close_to_tell": 44}}, "r²SCAN+rVV10 against rev-vdW-DF2": {"on_each_member's_sign": {"agree": 1, "disagree": 0, "too_close_to_tell": 9}, "on_each_pair's_order": {"agree": 9, "disagree": 0, "too_close_to_tell": 36}, "mean_difference": -20.0, "mean_absolute_difference_as_percent_of_the_mean_size": 53.3, "mean_absolute_difference_in_changes_between_members_as_percent_of_their_mean_size": 51.2}, "optB88-vdW against rev-vdW-DF2": {"on_each_member's_sign": {"agree": 2, "disagree": 0, "too_close_to_tell": 8}, "on_each_pair's_order": {"agree": 17, "disagree": 0, "too_close_to_tell": 28}, "mean_difference": -2.5, "mean_absolute_difference_as_percent_of_the_mean_size": 46.7, "mean_absolute_difference_in_changes_between_members_as_percent_of_their_mean_size": 48.8}, "RPBE against rev-vdW-DF2": {"on_each_member's_sign": {"agree": 1, "disagree": 0, "too_close_to_tell": 9}, "on_each_pair's_order": {"agree": 8, "disagree": 1, "too_close_to_tell": 36}, "mean_difference": -27.5, "mean_absolute_difference_as_percent_of_the_mean_size": 73.3, "mean_absolute_difference_in_changes_between_members_as_percent_of_their_mean_size": 76.9}}}]}